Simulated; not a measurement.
{"material": "F-43m CuBr(110) on C2/m Ga₂O₃(100)", "family": "junctions of semiconductors and insulators", "design": {"substrate": "Ga2O3", "film": "CuBr", "fit": 1}, "method": "One abrupt interface between two stoichiometric slabs in vacuum, at 0 K, with the film strained to the substrate. Indices are on the axes of each space group's standard setting. Each crystal was relaxed beforehand in r²SCAN+rVV10 in VASP. The learned potential PET-MAD ranked its faces and endings, and with D3 chose the arrangement, and but for magnetic metals and some other magnets set the film's thinning and inner displacements and each slab's far face, which DFT holds as they are. r²SCAN+rVV10 in our DFT code (PAW, 480 eV, dipole correction) relaxed up to 6 Å on each side of the interface, and the same atoms of each slab alone, for up to three pairs of endings. The values are those of the pair with the highest work of separation less the cost of its two cuts, which is the potential's less what the bare slabs gain in DFT. Band edges are those of the unstrained bulk crystals in HSE06, plus any spin–orbit shift from r²SCAN in VASP, lined up by the atoms' potentials in each slab's middle, and followed to the interface along any field there.", "check_against_measurements": {"summary": "The valence offsets were compared with published measurements on 103 pairs, whatever face was measured, and the conduction offsets on 40, many of them derived from measured gaps. They were 0.91 and 0.93 eV off (root mean square). Half of the valence offsets were within 0.38 eV, but 19 missed by over 1 eV, and the worst by 3.9 eV. Sorted afterwards, those with a face that is said to be made neutral by a partly filled plane, or with a warning of a field, did no better than predicting no change, and those with a gap of over 6 eV were about 1.2 eV off. The work and the dipole are unchecked. About a fifth of the library was added after this comparison: most of its magnets, ordered alloys and semimetals, every crystal of over 24 atoms, and those with Pr, Nd or a noble gas.", "properties": {"valence offset": {"bar": "missed, with a mean error in a change of 0.92 eV, against a bar of 0.35 and 1.76 for predicting no change", "least_change_taken_as_resolved": "0.95 eV"}, "conduction offset": {"bar": "missed, with a mean error in a change of 0.70 eV, against a bar of 0.35 and 1.42 for predicting no change", "least_change_taken_as_resolved": "0.95 eV"}}}, "known_limit": "Our DFT code often warns that a k-mesh, which is shifted off Γ, lacks the crystal's symmetry. For 107 bulk crystals with that warning, the HSE06 gaps were within 0.1 eV of VASP's. Its effect on the slabs is untested.", "warnings": ["Nothing tests how far the two crystals would react in time, or whether this interface could be grown. Other faces, endings or oxygen contents can give very different values."], "caution": "Some of these results are doubtful; see the notes after them.", "substrate": {"formula": "Ga2O3", "space_group": "C2/m", "lattice_lengths_A": [12.235, 3.04, 5.807], "face": "(100)", "cells_in_the_ending": 1, "outer_planes_before_relaxing": "GaO₂, Ga at 1.0 Å, O₂ at 2.1 Å", "on_the_relaxed_bare_face": "each element's outermost atom lies at a depth of 0.0 Å for O and 0.3 Å for Ga", "hse06_gap_eV": 4.17, "r2scan_rvv10_gap_without_spin_orbit_coupling_eV": 2.97, "spin_orbit_coupling_included": true, "bare_ionisation_energy_eV": 8.14, "bare_electron_affinity_eV": 3.97}, "film": {"formula": "CuBr", "space_group": "F-43m", "lattice_lengths_A": [5.624, 5.624, 5.624], "face": "(110)", "cells_in_the_ending": 1, "outer_planes_before_relaxing": "CuBr, CuBr at 2.0 Å", "on_the_relaxed_bare_face": "each element's outermost atom lies at a depth of 0.0 Å for Br and 1.1 Å for Cu", "note": "The lattice lengths are the unstrained crystal's, and the bare levels the strained film's.", "hse06_gap_eV": 2.19, "r2scan_rvv10_gap_without_spin_orbit_coupling_eV": 0.88, "spin_orbit_coupling_included": true, "bare_ionisation_energy_eV": 5.79, "bare_electron_affinity_eV": 3.6}, "fit": "3 cells of CuBr(110) on 4 of Ga₂O₃(100), with [001] along [001], in 70.6 Å² and 232 atoms; the film is strained by +3.3% and +1.9% in the plane and −3.1% along its normal", "values": {"valence_offset_eV": 2.7, "conduction_offset_eV": 0.72, "work_of_separation_J_per_m2": 0.22, "shortest_distance_across_A": 1.98, "interface_dipole_eV": 0.34, "alignment": "staggered (type II), with the lower conduction edge in Ga₂O₃ and the higher valence edge in CuBr"}, "standard_errors": {}, "definitions": {"valence_offset_eV": "The film's valence edge less the substrate's.", "conduction_offset_eV": "The film's conduction edge less the substrate's.", "work_of_separation_J_per_m2": "The energy to part the interface into two relaxed slabs, with the film still strained.", "shortest_distance_across_A": "The shortest distance between an atom of the substrate and one of the film.", "interface_dipole_eV": "How far joining raises the film's levels against the substrate's, from where a common vacuum level puts them."}, "search": ["the learned potential PET-MAD, with D3's dispersion, relaxed 32 placings, and has a work of separation of 0.25 J/m² for this one", "Ga₂O₃ ends, before relaxing and in one cell of its face, in GaO₂, Ga at 1.0 Å, O₂ at 2.1 Å", "CuBr ends, before relaxing and in one cell of its face, in CuBr, CuBr at 2.0 Å"], "other_endings": [], "bonding": "shortest distance across 1.98 Å (Cu–O, the film's atom first); contacts within 1.17 times their covalent radii and 0.7 Å of both atoms' shortest: Cu–O 2.8 per nm² at 1.98 Å, Br–Ga 1.4 per nm² at 2.62 Å", "structure": {"cell_A": [[0.0, 5.807, 0.0], [-12.159, 0.0, 0.0], [0.0, 0.0, 60.48]], "symbols": "O O Ga Ga O O Ga Ga O O O O Ga Ga O O Ga Ga O O O O Ga Ga O O Ga Ga O O O O Ga Ga O O Ga Ga O O O O Ga Ga O O Ga Ga O O O O Ga Ga O O Ga Ga O O O O Ga Ga O O Ga Ga O O O O Ga Ga O O Ga Ga O O O O Ga Ga O O Ga Ga O O O O Ga Ga O O Ga Ga O O O O Ga Ga O O Ga Ga O O O O Ga Ga O O Ga Ga O O O O Ga Ga O O Ga Ga O O O O Ga Ga O O Ga Ga O O O O Ga Ga O O Ga Ga O O O O Ga Ga O O Ga Ga O O Cu Br Cu Br Cu Br Cu Br Cu Br Cu Br Cu Br Cu Br Cu Br Cu Br Cu Br Cu Br Cu Br Cu Br Cu Br Cu Br Cu Br Cu Br Cu Br Cu Br Cu Br Cu Br Cu Br Cu Br Cu Br Cu Br Cu Br Cu Br Cu Br Cu Br Cu Br Cu Br Cu Br Cu Br Cu Br Cu Br", "substrate_atoms": 160, "positions_from_the_learned_potential_A": [[-7.6, 1.22, 7.51], [-7.6, 4.52, 7.53], [-9.12, 5.78, 7.79], [-7.6, 2.87, 8.39], [-9.12, 2.85, 9.45], [-9.12, 5.8, 9.68], [-7.6, 5.77, 10.69], [-6.08, 2.96, 11.4], [-7.6, 4.15, 11.53], [-7.6, 1.57, 11.6], [-9.12, 2.75, 13.42], [-6.08, 0.14, 13.51], [-7.6, 1.35, 13.59], [-9.12, 4.34, 14.4], [-7.6, 4.3, 15.44], [-7.6, 1.48, 15.52], [-9.12, 1.44, 16.56], [-7.6, 4.43, 17.37], [-9.12, 5.64, 17.45], [-9.12, 3.03, 17.54], [-7.6, 4.21, 19.36], [-7.6, 1.6, 19.45], [-9.12, 2.81, 19.53], [-7.6, 5.8, 20.34], [-9.12, 5.76, 21.38], [-9.12, 2.94, 21.46], [-7.6, 2.9, 22.5], [-6.08, 0.08, 23.31], [-7.6, 1.29, 23.39], [-7.6, 4.49, 23.48], [-9.14, 5.67, 25.32], [-6.1, 3.09, 25.38], [-7.61, 4.28, 25.47], [-9.14, 1.46, 26.26], [-7.6, 1.42, 27.26], [-7.61, 4.41, 27.43], [-9.1, 4.34, 28.49], [-7.52, 1.52, 29.15], [-9.08, 2.69, 29.36], [-9.1, 0.11, 29.55], [-4.56, 1.22, 7.51], [-4.56, 4.52, 7.53], [-6.08, 5.78, 7.79], [-4.56, 2.87, 8.39], [-6.08, 2.85, 9.45], [-6.08, 5.8, 9.68], [-4.56, 5.77, 10.69], [-3.04, 2.96, 11.4], [-4.56, 4.15, 11.53], [-4.56, 1.57, 11.6], [-6.08, 2.75, 13.42], [-3.04, 0.14, 13.51], [-4.56, 1.35, 13.59], [-6.08, 4.34, 14.4], [-4.56, 4.3, 15.44], [-4.56, 1.48, 15.52], [-6.08, 1.44, 16.56], [-4.56, 4.43, 17.37], [-6.08, 5.64, 17.45], [-6.08, 3.03, 17.54], [-4.56, 4.21, 19.36], [-4.56, 1.6, 19.45], [-6.08, 2.81, 19.53], [-4.56, 5.8, 20.34], [-6.08, 5.76, 21.38], [-6.08, 2.94, 21.46], [-4.56, 2.9, 22.5], [-3.04, 0.08, 23.31], [-4.56, 1.29, 23.39], [-4.56, 4.49, 23.48], [-6.09, 5.66, 25.3], [-3.02, 3.09, 25.38], [-4.56, 4.27, 25.46], [-6.1, 1.47, 26.2], [-4.56, 1.45, 27.19], [-4.56, 4.44, 27.39], [-6.07, 4.43, 28.44], [-4.56, 1.51, 29.07], [-6.04, 2.78, 29.29], [-6.05, 0.24, 29.35], [-1.52, 1.22, 7.51], [-1.52, 4.52, 7.53], [-3.04, 5.78, 7.79], [-1.52, 2.87, 8.39], [-3.04, 2.85, 9.45], [-3.04, 5.8, 9.68], [-1.52, 5.77, 10.69], [-0.0, 2.96, 11.4], [-1.52, 4.15, 11.53], [-1.52, 1.57, 11.6], [-3.04, 2.75, 13.42], [-0.0, 0.14, 13.51], [-1.52, 1.35, 13.59], [-3.04, 4.34, 14.4], [-1.52, 4.3, 15.44], [-1.52, 1.48, 15.52], [-3.04, 1.44, 16.56], [-1.52, 4.43, 17.37], [-3.04, 5.64, 17.45], [-3.04, 3.03, 17.54], [-1.52, 4.21, 19.36], [-1.52, 1.6, 19.45], [-3.04, 2.81, 19.53], [-1.52, 5.8, 20.34], [-3.04, 5.76, 21.38], [-3.04, 2.94, 21.46], [-1.52, 2.9, 22.5], [-0.0, 0.08, 23.31], [-1.52, 1.29, 23.39], [-1.52, 4.49, 23.48], [-3.03, 5.66, 25.3], [-12.14, 3.08, 25.42], [-1.51, 4.28, 25.47], [-3.02, 1.47, 26.2], [-1.51, 1.42, 27.26], [-1.51, 4.41, 27.43], [-3.05, 4.43, 28.44], [-1.6, 1.52, 29.15], [-3.08, 2.78, 29.29], [-3.06, 0.24, 29.35], [-10.64, 1.22, 7.51], [-10.64, 4.52, 7.53], [-0.0, 5.78, 7.79], [-10.64, 2.87, 8.39], [-0.0, 2.85, 9.45], [-0.0, 5.8, 9.68], [-10.64, 5.77, 10.69], [-9.12, 2.96, 11.4], [-10.64, 4.15, 11.53], [-10.64, 1.57, 11.6], [-12.16, 2.75, 13.42], [-9.12, 0.14, 13.51], [-10.64, 1.35, 13.59], [-12.16, 4.34, 14.4], [-10.64, 4.3, 15.44], [-10.64, 1.48, 15.52], [-12.16, 1.44, 16.56], [-10.64, 4.43, 17.37], [-12.16, 5.64, 17.45], [-12.16, 3.03, 17.54], [-10.64, 4.21, 19.36], [-10.64, 1.6, 19.45], [-12.16, 2.81, 19.53], [-10.64, 5.8, 20.34], [-12.16, 5.76, 21.38], [-12.16, 2.94, 21.46], [-10.64, 2.9, 22.5], [-9.12, 0.08, 23.31], [-10.64, 1.29, 23.39], [-10.64, 4.49, 23.48], [-12.14, 5.67, 25.32], [-9.14, 3.08, 25.42], [-10.64, 4.29, 25.49], [-12.14, 1.46, 26.26], [-10.64, 1.38, 27.34], [-10.64, 4.39, 27.48], [-0.01, 4.34, 28.49], [-10.64, 1.5, 29.24], [-0.04, 2.69, 29.36], [-0.02, 0.11, 29.55], [-2.58, 3.99, 51.81], [-0.55, 4.57, 52.97], [-0.52, 0.15, 51.04], [-2.55, 1.66, 50.97], [-2.58, 3.37, 49.28], [-0.55, 4.72, 48.93], [-0.56, 0.57, 47.12], [-2.59, 1.95, 47.13], [-2.59, 3.47, 45.2], [-0.56, 4.85, 45.2], [-0.56, 0.57, 43.27], [-2.59, 1.95, 43.27], [-2.59, 3.47, 41.35], [-0.56, 4.85, 41.35], [-0.56, 0.57, 39.42], [-2.59, 1.95, 39.42], [-2.59, 3.47, 37.5], [-0.56, 4.85, 37.5], [-0.5, 0.49, 35.44], [-2.53, 1.88, 35.68], [-2.83, 3.3, 33.61], [-0.58, 4.65, 33.63], [-0.11, 5.56, 31.49], [-2.28, 1.6, 32.08], [-6.63, 3.99, 51.81], [-4.6, 4.57, 52.97], [-4.57, 0.15, 51.04], [-6.6, 1.66, 50.97], [-6.63, 3.37, 49.28], [-4.61, 4.72, 48.93], [-4.62, 0.57, 47.12], [-6.64, 1.95, 47.13], [-6.64, 3.47, 45.2], [-4.62, 4.85, 45.2], [-4.62, 0.57, 43.27], [-6.64, 1.95, 43.27], [-6.64, 3.47, 41.35], [-4.62, 4.85, 41.35], [-4.62, 0.57, 39.42], [-6.64, 1.95, 39.42], [-6.64, 3.47, 37.5], [-4.62, 4.85, 37.5], [-4.6, 0.62, 35.49], [-6.66, 1.88, 35.68], [-6.33, 3.29, 33.61], [-4.58, 4.87, 33.63], [-4.57, 1.54, 32.41], [-6.87, 1.6, 32.07], [-10.68, 3.99, 51.81], [-8.66, 4.57, 52.97], [-8.62, 0.15, 51.04], [-10.66, 1.66, 50.97], [-10.69, 3.37, 49.28], [-8.66, 4.72, 48.93], [-8.67, 0.57, 47.12], [-10.69, 1.95, 47.13], [-10.69, 3.47, 45.2], [-8.67, 4.85, 45.2], [-8.67, 0.57, 43.27], [-10.69, 1.95, 43.27], [-10.69, 3.47, 41.35], [-8.67, 4.85, 41.35], [-8.67, 0.57, 39.42], [-10.69, 1.95, 39.42], [-10.69, 3.47, 37.5], [-8.67, 4.85, 37.5], [-8.69, 0.49, 35.44], [-10.68, 1.9, 35.6], [-10.66, 3.47, 33.57], [-8.57, 4.66, 33.63], [-9.02, 5.56, 31.49], [-10.65, 1.65, 31.99]], "relaxed_positions_A": [[-7.6, 1.22, 7.51], [-7.6, 4.52, 7.53], [-9.12, 5.78, 7.79], [-7.6, 2.87, 8.39], [-9.12, 2.85, 9.45], [-9.12, 5.8, 9.68], [-7.6, 5.77, 10.69], [-6.08, 2.96, 11.4], [-7.6, 4.15, 11.53], [-7.6, 1.57, 11.6], [-9.12, 2.75, 13.42], [-6.08, 0.14, 13.51], [-7.6, 1.35, 13.59], [-9.12, 4.34, 14.4], [-7.6, 4.3, 15.44], [-7.6, 1.48, 15.52], [-9.12, 1.44, 16.56], [-7.6, 4.43, 17.37], [-9.12, 5.64, 17.45], [-9.12, 3.03, 17.54], [-7.6, 4.21, 19.36], [-7.6, 1.6, 19.45], [-9.12, 2.81, 19.53], [-7.6, 5.8, 20.34], [-9.12, 5.76, 21.38], [-9.12, 2.94, 21.46], [-7.6, 2.9, 22.5], [-6.08, 0.08, 23.31], [-7.6, 1.29, 23.39], [-7.6, 4.49, 23.48], [-9.14, 5.67, 25.31], [-6.1, 3.08, 25.36], [-7.61, 4.28, 25.48], [-9.14, 1.46, 26.29], [-7.6, 1.42, 27.27], [-7.61, 4.41, 27.41], [-9.1, 4.35, 28.49], [-7.52, 1.52, 29.18], [-9.07, 2.7, 29.33], [-9.08, 0.12, 29.53], [-4.56, 1.22, 7.51], [-4.56, 4.52, 7.53], [-6.08, 5.78, 7.79], [-4.56, 2.87, 8.39], [-6.08, 2.85, 9.45], [-6.08, 5.8, 9.68], [-4.56, 5.77, 10.69], [-3.04, 2.96, 11.4], [-4.56, 4.15, 11.53], [-4.56, 1.57, 11.6], [-6.08, 2.75, 13.42], [-3.04, 0.14, 13.51], [-4.56, 1.35, 13.59], [-6.08, 4.34, 14.4], [-4.56, 4.3, 15.44], [-4.56, 1.48, 15.52], [-6.08, 1.44, 16.56], [-4.56, 4.43, 17.37], [-6.08, 5.64, 17.45], [-6.08, 3.03, 17.54], [-4.56, 4.21, 19.36], [-4.56, 1.6, 19.45], [-6.08, 2.81, 19.53], [-4.56, 5.8, 20.34], [-6.08, 5.76, 21.38], [-6.08, 2.94, 21.46], [-4.56, 2.9, 22.5], [-3.04, 0.08, 23.31], [-4.56, 1.29, 23.39], [-4.56, 4.49, 23.48], [-6.1, 5.67, 25.28], [-3.02, 3.08, 25.36], [-4.56, 4.27, 25.46], [-6.1, 1.47, 26.21], [-4.56, 1.46, 27.18], [-4.56, 4.43, 27.37], [-6.07, 4.43, 28.43], [-4.56, 1.51, 29.07], [-6.03, 2.78, 29.26], [-6.05, 0.24, 29.31], [-1.52, 1.22, 7.51], [-1.52, 4.52, 7.53], [-3.04, 5.78, 7.79], [-1.52, 2.87, 8.39], [-3.04, 2.85, 9.45], [-3.04, 5.8, 9.68], [-1.52, 5.77, 10.69], [-0.0, 2.96, 11.4], [-1.52, 4.15, 11.53], [-1.52, 1.57, 11.6], [-3.04, 2.75, 13.42], [0.0, 0.14, 13.51], [-1.52, 1.35, 13.59], [-3.04, 4.34, 14.4], [-1.52, 4.3, 15.44], [-1.52, 1.48, 15.52], [-3.04, 1.44, 16.56], [-1.52, 4.43, 17.37], [-3.04, 5.64, 17.45], [-3.04, 3.03, 17.54], [-1.52, 4.21, 19.36], [-1.52, 1.6, 19.45], [-3.04, 2.81, 19.53], [-1.52, 5.8, 20.34], [-3.04, 5.76, 21.38], [-3.04, 2.94, 21.46], [-1.52, 2.9, 22.5], [0.0, 0.08, 23.31], [-1.52, 1.29, 23.39], [-1.52, 4.49, 23.48], [-3.02, 5.67, 25.28], [-12.14, 3.07, 25.42], [-1.51, 4.28, 25.48], [-3.02, 1.47, 26.21], [-1.52, 1.42, 27.27], [-1.51, 4.41, 27.41], [-3.06, 4.43, 28.43], [-1.6, 1.52, 29.18], [-3.08, 2.78, 29.26], [-3.07, 0.24, 29.31], [-10.64, 1.22, 7.51], [-10.64, 4.52, 7.53], [-0.0, 5.78, 7.79], [-10.64, 2.87, 8.39], [-0.0, 2.85, 9.45], [-0.0, 5.8, 9.68], [-10.64, 5.77, 10.69], [-9.12, 2.96, 11.4], [-10.64, 4.15, 11.53], [-10.64, 1.57, 11.6], [-12.16, 2.75, 13.42], [-9.12, 0.14, 13.51], [-10.64, 1.35, 13.59], [-12.16, 4.34, 14.4], [-10.64, 4.3, 15.44], [-10.64, 1.48, 15.52], [-12.16, 1.44, 16.56], [-10.64, 4.43, 17.37], [-12.16, 5.64, 17.45], [-12.16, 3.03, 17.54], [-10.64, 4.21, 19.36], [-10.64, 1.6, 19.45], [-12.16, 2.81, 19.53], [-10.64, 5.8, 20.34], [-12.16, 5.76, 21.38], [-12.16, 2.94, 21.46], [-10.64, 2.9, 22.5], [-9.12, 0.08, 23.31], [-10.64, 1.29, 23.39], [-10.64, 4.49, 23.48], [-12.14, 5.67, 25.31], [-9.14, 3.07, 25.42], [-10.64, 4.29, 25.5], [-12.14, 1.46, 26.28], [-10.64, 1.39, 27.36], [-10.64, 4.39, 27.47], [-0.02, 4.35, 28.48], [-10.64, 1.52, 29.29], [-0.05, 2.7, 29.33], [-0.05, 0.12, 29.53], [-2.55, 3.94, 51.76], [-0.52, 4.52, 52.92], [-0.49, 0.09, 50.99], [-2.52, 1.61, 50.92], [-2.55, 3.32, 49.23], [-0.52, 4.67, 48.88], [-0.53, 0.52, 47.08], [-2.56, 1.9, 47.08], [-2.56, 3.42, 45.15], [-0.53, 4.8, 45.15], [-0.53, 0.52, 43.22], [-2.56, 1.9, 43.23], [-2.56, 3.42, 41.3], [-0.53, 4.8, 41.3], [-0.53, 0.52, 39.37], [-2.56, 1.9, 39.37], [-2.56, 3.42, 37.45], [-0.53, 4.8, 37.45], [-0.48, 0.41, 35.41], [-2.51, 1.83, 35.61], [-2.96, 3.2, 33.6], [-0.6, 4.59, 33.57], [-0.14, 5.5, 31.46], [-2.26, 1.57, 32.0], [-6.6, 3.94, 51.76], [-4.57, 4.52, 52.92], [-4.54, 0.09, 50.99], [-6.58, 1.61, 50.92], [-6.6, 3.32, 49.23], [-4.58, 4.67, 48.88], [-4.59, 0.52, 47.08], [-6.61, 1.9, 47.08], [-6.61, 3.42, 45.15], [-4.59, 4.8, 45.15], [-4.59, 0.52, 43.22], [-6.61, 1.9, 43.23], [-6.61, 3.42, 41.3], [-4.59, 4.8, 41.3], [-4.59, 0.52, 39.37], [-6.61, 1.9, 39.37], [-6.61, 3.42, 37.45], [-4.59, 4.8, 37.45], [-4.59, 0.58, 35.49], [-6.66, 1.83, 35.61], [-6.2, 3.2, 33.6], [-4.58, 4.9, 33.55], [-4.58, 1.61, 32.31], [-6.89, 1.57, 31.99], [-10.66, 3.94, 51.76], [-8.63, 4.52, 52.92], [-8.59, 0.09, 50.99], [-10.63, 1.61, 50.92], [-10.66, 3.32, 49.23], [-8.63, 4.67, 48.88], [-8.64, 0.52, 47.08], [-10.67, 1.9, 47.08], [-10.67, 3.42, 45.15], [-8.64, 4.8, 45.15], [-8.64, 0.52, 43.22], [-10.67, 1.9, 43.23], [-10.67, 3.42, 41.3], [-8.64, 4.8, 41.3], [-8.64, 0.52, 39.37], [-10.67, 1.9, 39.37], [-10.67, 3.42, 37.45], [-8.64, 4.8, 37.45], [-8.69, 0.41, 35.41], [-10.67, 1.84, 35.54], [-10.66, 3.42, 33.57], [-8.56, 4.59, 33.57], [-8.99, 5.5, 31.46], [-10.65, 1.62, 31.92]], "largest_force_eV_per_A": 0.048}, "notes_on_the_results": {"warnings": ["The joined cell has rearranged, moving an atom of Cu in CuBr by 1.3 Å, and another search could end elsewhere."]}, "run_times": ["structure search with the learned potential PET-MAD and D3 (232 atoms): 562 s on 16 vCPUs (AMD EPYC).", "r²SCAN+rVV10 potentials and edges of a bulk crystal in our DFT code, 2 runs (2 to 10 atoms): 6 s each on 16 vCPUs (AMD EPYC).", "HSE06 band edges of a bulk crystal in our DFT code, 2 runs (2 to 10 atoms): 6 to 10 s each on 16 vCPUs (AMD EPYC).", "r²SCAN+rVV10 relaxation of a slab in our DFT code, 3 runs (72 to 232 atoms): 147 to 2,109 s each on 16 vCPUs (AMD EPYC, Intel Xeon).", "r²SCAN+rVV10 single point of a slab in our DFT code, 3 runs (72 to 232 atoms): 46 to 390 s each on 16 vCPUs (AMD EPYC)."]}